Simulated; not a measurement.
{"subject": "Segregation of W to the Σ9 (114)[1-10] symmetric tilt boundary of Rh (fcc)", "series": ["Guests at the Σ9 (114)[1-10] symmetric tilt boundary of Rh (fcc), in which the guest changes", "W at the grain boundaries of Rh (fcc), in which the boundary changes", "W at the Σ9 (114)[1-10] symmetric tilt boundary of fcc metals, in which the host changes"], "method": "Plane-wave PAW r²SCAN, at a cutoff of 450 eV, with no spin–orbit coupling, zero-point energy or entropy. The periodic cell has 216 sites and one guest for every 1.23 nm² of the boundary, 10.7 Å from its images. Its size is fixed, and its second boundary, whose atoms are held, is 12.3 Å away. The learned potential PET-MAD proposed forms at the boundary from 23 starts. r²SCAN relaxed 7 of those forms, mostly the likeliest to be lowest. The perfect crystal, in a cell of 108 sites, was searched likewise. The starts had the guest both on sites and in holes, and an atom that it replaces goes to the perfect crystal. A guest beside a vacancy wasn't tried, and a large one may lie lower there. Relaxations ran to 0.015 eV/Å, looser than the program's default, on 4 k-points with a Gaussian smearing of 0.25 eV. Each energy is a single point on 20 k-points, at a smearing of 0.15 eV, with a search for lower electronic states, extrapolated to no smearing. In those the program solves a few k-points and interpolates to the rest, which isn't its default, and the search's trials take a coarser mesh. The other cells' meshes are about as dense. The other methods are such single points on r²SCAN's lowest structures, scaled to their own volume of Rh: PBEsol (360 eV, lengths × 0.9943) and RPBE (360 eV, lengths × 1.0142). Neighbours are an element's atoms up to 1.25 times as far as its nearest. A segregation energy is a form's energy less that of the guest's lowest form in the perfect crystal, so a negative one means that the boundary binds it. Whether the guest would dissolve or precipitate isn't tested.", "known_errors": "In our tests on 14 cases in metals, twice the area moved the lowest segregation energy by 0.04 eV on average (6% of the mean size, and at most 0.20 eV), and the change in the work of separation by 0.05 eV on average (5% of the mean size, and at most 0.39 eV). Harder searches on other potentials found a form over 0.05 eV lower, in the bulk or at the boundary, in none of 40 random cases, and on the faces in 1 of 40.", "lab_check": "This sort missed its lab check, of segregation energies in metals. Differences between guests' enthalpies in one metal were off by 0.43 eV, or 139% of their measured size. The median of three of our higher-energy boundaries stood for a polycrystal. Ours is the lowest site's energy at 0 K, while a measurement is made hot, and averages over many sites.", "clean_boundary": {"method": "r²SCAN", "crystal": "fcc", "sigma": 9, "disorientation_deg": 38.94, "energy_J_m2": 1.258, "excess_volume_A": 0.16, "work_of_separation_J_m2": 4.35, "roomiest_hole_radius_A": 2.01, "roomiest_hole_radius_in_the_bulk_A": 1.9, "repeat_in_coincidence_cells": 1, "found_by": "A search of 1,774 trials on interatomic potentials, ranked by the learned PET-MAD, varied the grains' slide, the boundary's number of atoms and its repeat, at the crystal's composition. r²SCAN relaxed the lowest candidates, and this is the lowest of those that ended soundly, or the simplest that ties with it. Another form lies within 3% of its energy."}, "in_the_perfect_crystal": [{"form": "in place of Rh", "r²SCAN": {"site_without_the_guest": {"neighbours": "12 Rh at a mean 2.69 Å", "Voronoi_volume_A3": 13.7}, "guest_to_neighbours_A": {"Rh": [2.67, 2.67, 2.67, 2.67, 2.67, 2.67, 2.67, 2.67, 2.67, 2.67, 2.67, 2.67]}, "guest_Voronoi_volume_A3": 13.5, "largest_move_of_the_host_A": 0.03, "guest_Bader_charge_e": 1.19}}], "at_the_boundary": [{"form": "in place of Rh, 1.1 Å from the plane", "such_places_per_nm2": 6.53, "r²SCAN": {"site_without_the_guest": {"neighbours": "12 Rh at a mean 2.72 Å", "Voronoi_volume_A3": 14.1}, "guest_to_neighbours_A": {"Rh": [2.56, 2.57, 2.57, 2.66, 2.66, 2.68, 2.68, 2.77, 2.77, 2.82, 2.84, 2.84]}, "guest_Voronoi_volume_A3": 13.8, "largest_move_of_the_host_A": 0.09, "guest_Bader_charge_e": 1.18, "segregation_energy_eV": -0.18}}, {"form": "in place of Rh, 3.4 Å from the plane", "such_places_per_nm2": 6.53, "r²SCAN": {"site_without_the_guest": {"neighbours": "12 Rh at a mean 2.69 Å", "Voronoi_volume_A3": 13.7}, "guest_to_neighbours_A": {"Rh": [2.64, 2.64, 2.65, 2.65, 2.66, 2.66, 2.67, 2.67, 2.68, 2.7, 2.7, 2.76]}, "guest_Voronoi_volume_A3": 13.5, "largest_move_of_the_host_A": 0.06, "guest_Bader_charge_e": 1.19, "segregation_energy_eV": -0.1}}, {"form": "in place of Rh, 2.2 Å from the plane (the roomiest site)", "such_places_per_nm2": 6.53, "r²SCAN": {"site_without_the_guest": {"neighbours": "13 Rh at a mean 2.81 Å", "Voronoi_volume_A3": 15.2}, "guest_to_neighbours_A": {"Rh": [2.62, 2.62, 2.73, 2.76, 2.77, 2.78, 2.81, 2.81, 2.82, 2.82, 2.83, 2.83, 3.0]}, "guest_Voronoi_volume_A3": 14.7, "largest_move_of_the_host_A": 0.07, "guest_Bader_charge_e": 1.14, "segregation_energy_eV": -0.03}}, {"form": "in place of Rh, on the plane", "such_places_per_nm2": 6.53, "r²SCAN": {"site_without_the_guest": {"neighbours": "12 Rh at a mean 2.71 Å", "Voronoi_volume_A3": 14.0}, "guest_to_neighbours_A": {"Rh": [2.57, 2.57, 2.6, 2.6, 2.66, 2.66, 2.68, 2.68, 2.78, 2.79, 2.79, 2.8]}, "guest_Voronoi_volume_A3": 13.6, "largest_move_of_the_host_A": 0.07, "guest_Bader_charge_e": 1.17, "segregation_energy_eV": -0.02}}, {"form": "in place of Rh, 0.7 Å from the plane", "such_places_per_nm2": 6.53, "r²SCAN": {"site_without_the_guest": {"neighbours": "11 Rh at a mean 2.67 Å", "Voronoi_volume_A3": 13.9}, "guest_to_neighbours_A": {"Rh": [2.55, 2.55, 2.58, 2.62, 2.63, 2.63, 2.68, 2.68, 2.68, 2.68, 2.89]}, "guest_Voronoi_volume_A3": 13.7, "largest_move_of_the_host_A": 0.08, "guest_Bader_charge_e": 1.18, "segregation_energy_eV": 0.01}}, {"form": "in place of Rh, 1.7 Å from the plane", "such_places_per_nm2": 6.53, "r²SCAN": {"site_without_the_guest": {"neighbours": "12 Rh at a mean 2.69 Å", "Voronoi_volume_A3": 13.7}, "guest_to_neighbours_A": {"Rh": [2.58, 2.58, 2.63, 2.63, 2.65, 2.65, 2.68, 2.68, 2.69, 2.69, 2.72, 2.88]}, "guest_Voronoi_volume_A3": 13.4, "largest_move_of_the_host_A": 0.06, "guest_Bader_charge_e": 1.16, "segregation_energy_eV": 0.07}}, {"form": "in place of Rh, 3.2 Å from the plane (the tightest site)", "such_places_per_nm2": 6.53, "r²SCAN": {"site_without_the_guest": {"neighbours": "11 Rh at a mean 2.64 Å", "Voronoi_volume_A3": 13.6}, "guest_to_neighbours_A": {"Rh": [2.55, 2.58, 2.6, 2.6, 2.61, 2.61, 2.64, 2.64, 2.68, 2.68, 2.69]}, "guest_Voronoi_volume_A3": 13.4, "largest_move_of_the_host_A": 0.06, "guest_Bader_charge_e": 1.19, "segregation_energy_eV": 0.22}}], "lowest_form": {"segregation_energy_eV": {"r²SCAN": -0.18, "PBEsol": -0.19, "RPBE": -0.14}, "agreement": "The methods agree on the sign. In r²SCAN, PBEsol and RPBE the boundary binds the guest. They span 0.05 eV, or 26% of the largest."}, "cohesion": {"method": "The cell is parted at the weakest cut that was found for the clean boundary (others may be as weak) by 13 Å of vacuum, with a dipole correction, and relaxed. The change in the work of separation is the guest's energy on the faces less that in its lowest form at the boundary (Rice and Wang's measure), so a positive one strengthens it and a negative one embrittles it. This is ideal brittle parting, with no plasticity, and it matters only as far as the guest gathers there. r²SCAN relaxed 3 of the potential's forms on the faces.", "lab_check": "This sort passed its lab check, of the sign of a guest's effect on cohesion in metals. Most of those measurements are loose, and the size of the change is unchecked.", "doubts": ["Some of these results are doubtful; see the notes after them."], "with_the_guest_in_its_lowest_form_on_or_just_under_either_face": {"form": "in place of Rh, 2.0 Å beneath the outermost plane of a face", "r²SCAN": {"site_without_the_guest": {"neighbours": "12 Rh at a mean 2.68 Å", "Voronoi_volume_A3": 13.6}, "guest_to_neighbours_A": {"Rh": [2.51, 2.51, 2.66, 2.66, 2.66, 2.66, 2.66, 2.71, 2.73, 2.73, 2.77, 2.77]}, "guest_Voronoi_volume_A3": 13.4, "largest_move_of_the_host_A": 0.08, "guest_Bader_charge_e": 1.26, "change_in_work_function_eV": -0.06, "segregation_energy_eV": -0.52}, "change_in_work_of_separation_eV_per_guest": {"r²SCAN": -0.33, "PBEsol": -0.33, "RPBE": -0.34}, "at_this_coverage": {"r²SCAN": {"J_m2": -0.04, "percent_of_the_clean_work": -1.0}}, "agreement": "The methods agree on the sign. In r²SCAN, PBEsol and RPBE it lowers the work of separation of the boundary. They span 0.01 eV, or 3% of the largest."}, "with_the_guest_left_where_that_cut_finds_it": "the same form", "notes_on_the_results": {"doubts": ["In r²SCAN, on the faces, the cell without the guest is magnetic, which may be an artefact.", "So its faces are metastable, and the value of a guest that disturbs them is unsure by up to about 0.5 eV."]}}, "structure": {"about": "The lowest form at the boundary, relaxed in r²SCAN, in Å, from the guest outwards. The boundary is normal to z.", "cell": [[10.75, 0.0, 0.0], [5.375, 11.402, 0.0], [0.0, 0.0, 24.504]], "atoms": "W 0.00 0.00 0.00; Rh 0.00 -2.28 -1.16; Rh 1.37 1.35 1.70; Rh -1.37 1.35 1.70; Rh -1.33 -0.29 -2.29; Rh 1.33 -0.29 -2.29; Rh -2.68 -0.04 -0.01; Rh 2.68 -0.04 -0.01; Rh -1.34 2.16 -1.10; Rh 1.34 2.16 -1.10; Rh 0.00 -0.70 2.73; Rh -1.34 -2.24 1.12; Rh 1.34 -2.24 1.12; Rh 0.00 3.50 1.01; Rh -2.68 -2.32 -1.19; Rh 2.69 -2.32 -1.19; Rh -2.69 -0.74 2.77; Rh 2.69 -0.74 2.77; Rh 0.00 1.59 -3.60; Rh 0.00 -4.38 0.38; Rh -2.69 3.50 1.01; Rh 2.69 3.50 1.01; Rh -1.34 0.98 4.25; Rh 1.34 0.98 4.25; Rh 4.04 1.35 1.70; Rh -4.04 1.35 1.70; Rh -1.34 -2.85 -3.38; Rh 1.34 -2.85 -3.38; Rh 0.00 -0.91 -4.57; Rh -4.03 -0.31 -2.32; Rh 4.03 -0.31 -2.32; Rh -4.03 2.19 -1.16; Rh 4.03 2.19 -1.16; Rh 4.03 -2.24 1.13; Rh -4.03 -2.24 1.13; Rh -2.69 1.59 -3.59; Rh 2.69 1.59 -3.59; Rh 0.00 -3.47 3.27; Rh 0.00 4.03 -2.78; Rh -1.34 3.43 3.31; Rh 1.34 3.42 3.31; Rh -1.34 4.92 -0.68; Rh 1.35 4.92 -0.68; Rh -2.69 -4.38 0.37; Rh 2.69 -4.38 0.37; Rh 0.00 -4.78 -2.17; Rh -1.34 -1.64 4.89; Rh 1.34 -1.64 4.89; Rh -5.37 -0.03 -0.02; Rh -2.70 -0.92 -4.59; Rh 2.70 -0.92 -4.59; Rh -2.69 -3.49 3.30; Rh 2.69 -3.49 3.30; Rh -2.69 4.06 -2.81; Rh 2.69 4.06 -2.81; Rh -2.69 -4.75 -2.16; Rh 2.69 -4.75 -2.16; Rh -4.03 0.97 4.24; Rh 4.03 0.97 4.24; Rh -5.37 -2.31 -1.19; Rh -4.03 -2.85 -3.39; Rh -5.37 -0.74 2.77; Rh -1.34 0.99 -5.86; Rh 1.35 0.99 -5.86; Rh 0.00 2.87 5.50; Rh -1.34 -5.69 2.14; Rh 1.34 -5.69 2.14; Rh 4.03 3.41 3.30; Rh -1.34 3.46 -5.07; Rh 1.34 3.46 -5.07; Rh 0.00 0.25 6.38; Rh 4.03 4.93 -0.68; Rh 5.37 3.49 1.00; Rh -4.03 -1.63 4.89; Rh 4.03 -1.63 4.89; Rh 0.00 -3.56 -5.57; Rh 5.38 1.59 -3.58; Rh -2.69 2.87 5.50; Rh 2.69 2.87 5.50; Rh 2.69 0.25 6.38; Rh -2.69 0.25 6.38; Rh -5.37 -4.37 0.38; Rh 0.00 5.43 4.44; Rh -1.34 -5.47 -4.29; Rh -1.34 -1.62 -6.76; Rh 1.35 -5.47 -4.29; Rh 1.34 -1.62 -6.76; Rh -5.37 -0.91 -4.57; Rh -2.69 -3.56 -5.57; Rh 2.69 -3.56 -5.57; Rh 1.34 -4.09 5.71; Rh -1.34 -4.09 5.71; Rh -4.03 0.99 -5.87; Rh 4.03 0.99 -5.87; Rh -5.37 -3.48 3.28; Rh 5.38 4.04 -2.80; Rh -4.03 -5.69 2.14; Rh 4.03 3.46 -5.08; Rh -5.37 -4.76 -2.15; Rh -2.69 5.41 4.43; Rh 2.69 5.41 4.43; Rh 0.00 -2.22 7.18; Rh 0.00 2.88 -7.35; Rh -2.69 -2.22 7.18; Rh 2.69 -2.22 7.18; Rh 0.00 0.28 -8.00; Rh -4.03 -5.47 -4.28; Rh -4.03 -1.62 -6.76; Rh 4.03 -1.62 -6.76; Rh -6.72 -2.85 -3.39; Rh -1.34 2.15 7.68; Rh 1.34 2.15 7.68; Rh -4.03 -4.09 5.71; Rh 5.38 2.87 5.50; Rh 6.72 3.41 3.30; Rh 5.37 0.25 6.37; Rh -1.34 4.81 6.68; Rh 1.35 4.81 6.68; Rh -2.69 2.88 -7.36; Rh 2.69 2.88 -7.36; Rh 6.72 4.93 -0.68; Rh -2.69 0.28 -8.00; Rh 2.69 0.28 -8.00; Rh 0.00 5.34 -6.55; Rh -5.37 -3.57 -5.57; Rh 1.35 -0.35 8.65; Rh -1.34 -0.35 8.65; Rh 5.38 5.42 4.43; Rh 2.69 5.34 -6.56; Rh -2.69 5.34 -6.56; Rh 4.03 2.15 7.68; Rh -4.03 2.15 7.68; Rh -1.34 -4.16 -7.83; Rh 1.34 -4.16 -7.83; Rh -6.72 -5.69 2.14; Rh 6.72 3.46 -5.08; Rh 4.03 4.81 6.68; Rh 0.00 -2.16 -8.96; Rh -5.37 -2.22 7.18; Rh 0.00 -4.69 7.98; Rh -4.03 -0.35 8.65; Rh 4.03 -0.35 8.65; Rh 5.38 2.88 -7.36; Rh 2.69 -2.16 -8.96; Rh -2.69 -2.16 -8.96; Rh -2.69 -4.69 7.98; Rh 2.69 -4.69 7.98; Rh 5.38 0.28 -8.00; Rh -6.72 -5.47 -4.28; Rh -6.72 -4.09 5.71; Rh -4.03 -4.17 -7.83; Rh 0.00 4.09 8.86; Rh -1.34 2.00 -9.47; Rh 1.34 2.00 -9.47; Rh 1.34 -2.81 9.46; Rh -1.34 -2.81 9.46; Rh 5.37 5.34 -6.56; Rh 0.00 1.54 9.93; Rh -2.69 4.09 8.86; Rh 2.69 4.09 8.86; Rh 1.34 4.74 -8.98; Rh -1.34 4.74 -8.98; Rh -2.69 1.54 9.93; Rh 2.69 1.54 9.93; Rh -4.03 2.00 -9.47; Rh 4.03 2.00 -9.47; Rh 0.00 -0.10 -10.54; Rh 6.72 4.81 6.68; Rh 4.03 -2.81 9.46; Rh -4.03 -2.81 9.46; Rh -5.38 -2.16 -8.95; Rh -5.37 -4.69 7.98; Rh -2.69 -0.10 -10.54; Rh 2.69 -0.10 -10.54; Rh 4.03 4.74 -8.98; Rh 0.00 -4.45 -10.12; Rh 0.00 -0.96 11.08; Rh -6.72 -4.17 -7.83; Rh 5.38 4.09 8.86; Rh -2.69 -4.45 -10.12; Rh 2.69 -4.45 -10.12; Rh 5.37 1.54 9.93; Rh -2.69 -0.96 11.08; Rh 2.69 -0.96 11.08; Rh 1.34 -5.42 10.11; Rh -1.34 -5.42 10.11; Rh -1.34 -2.24 -11.26; Rh 1.34 -2.24 -11.26; Rh 0.00 3.46 -11.14; Rh -1.34 3.55 11.07; Rh 1.34 3.55 11.07; Rh -5.37 -0.10 -10.54; Rh -2.69 3.46 -11.14; Rh 2.69 3.46 -11.14; Rh 0.00 -3.71 11.58; Rh -4.03 -5.42 10.11; Rh -4.03 -2.24 -11.26; Rh 4.03 -2.24 -11.26; Rh 6.72 4.74 -8.98; Rh -5.37 -4.45 -10.12; Rh 4.03 3.55 11.07; Rh -5.38 -0.96 11.08; Rh -1.34 1.25 12.22; Rh 1.34 1.25 12.22; Rh -2.69 -3.71 11.58; Rh 2.69 -3.71 11.58; Rh 5.38 3.46 -11.14; Rh -4.03 1.25 12.22; Rh 4.03 1.25 12.22; Rh -1.34 5.60 -11.86; Rh 1.34 5.60 -11.86; Rh -5.37 -3.71 11.58; Rh -6.72 -5.42 10.11; Rh 6.72 3.55 11.07; Rh 4.03 5.60 -11.86; Rh 6.72 5.60 -11.86"}, "run_times": ["relaxations with the learned potential PET-MAD, which propose the guest's sites, 3 runs (108 to 216 atoms): 104 to 305 s each on 16 vCPUs (AMD EPYC, Intel Xeon).", "r²SCAN relaxation, 4 runs (108 to 109 atoms): 100 to 216 s each on 8 vCPUs (AMD EPYC).", "r²SCAN single point, with a search for lower electronic states, in the DFT code, 3 runs (108 to 216 atoms): 33 to 295 s each on one H200.", "PBEsol stresses of the perfect crystal, for its lattice, in the DFT code (1 atoms): 6 s on 16 vCPUs (AMD EPYC).", "PBEsol single point, with a search for lower electronic states, in the DFT code, 2 runs (108 atoms): 133 to 144 s each on 8 vCPUs (AMD EPYC).", "RPBE stresses of the perfect crystal, for its lattice, in the DFT code (1 atoms): 5 s on 16 vCPUs (AMD EPYC).", "RPBE single point, with a search for lower electronic states, in the DFT code, 2 runs (108 atoms): 238 to 247 s each on 8 vCPUs (AMD EPYC).", "r²SCAN relaxation, 9 runs (216 atoms): 245 to 1,090 s each on 16 vCPUs (AMD EPYC, Intel Xeon).", "r²SCAN single point, with a search for lower electronic states, in the DFT code, 8 runs (216 atoms): 1,462 to 6,054 s each on 32 vCPUs (AMD EPYC, Intel Xeon).", "PBEsol single point, with a search for lower electronic states, in the DFT code, 2 runs (216 atoms): 35 to 70 s each on one H100.", "PBEsol single point, with a search for lower electronic states, in the DFT code, 2 runs (216 atoms): 39 to 53 s each on one H200.", "RPBE single point, with a search for lower electronic states, in the DFT code, 2 runs (216 atoms): 39 to 77 s each on one H100.", "RPBE single point, with a search for lower electronic states, in the DFT code, 2 runs (216 atoms): 44 to 57 s each on one H200.", "r²SCAN relaxation (216 atoms): 58 s on one H200.", "r²SCAN relaxation, 4 runs (216 atoms): 69 to 79 s each on one H100.", "r²SCAN single point, with a search for lower electronic states, in the DFT code, 2 runs (216 atoms): 326 to 344 s each on one H100."]}